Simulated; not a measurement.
{"material": "R-3 CaPdF₆(11-20) on I4/mmm BaO₂(001)", "family": "junctions of semiconductors and insulators", "design": {"substrate": "BaO2", "film": "CaPdF6", "fit": 1}, "method": "One abrupt interface between two stoichiometric slabs in vacuum, at 0 K, with the film strained to the substrate. Indices are on the axes of each space group's standard setting. Each crystal was relaxed beforehand in r²SCAN+rVV10 in VASP. The learned potential PET-MAD ranked its faces and endings, and with D3 chose the arrangement, and but for magnetic metals and some other magnets set the film's thinning and inner displacements and each slab's far face, which DFT holds as they are. r²SCAN+rVV10 in our DFT code (PAW, 480 eV, dipole correction) relaxed up to 6 Å on each side of the interface, and the same atoms of each slab alone, for up to three pairs of endings. The values are those of the pair with the highest work of separation less the cost of its two cuts, which is the potential's less what the bare slabs gain in DFT. Band edges are those of the unstrained bulk crystals in HSE06, plus any spin–orbit shift from r²SCAN in VASP, lined up by the atoms' potentials in each slab's middle, and followed to the interface along any field there.", "check_against_measurements": {"summary": "The valence offsets were compared with published measurements on 103 pairs, whatever face was measured, and the conduction offsets on 40, many of them derived from measured gaps. They were 0.91 and 0.93 eV off (root mean square). Half of the valence offsets were within 0.38 eV, but 19 missed by over 1 eV, and the worst by 3.9 eV. Sorted afterwards, those with a face that is said to be made neutral by a partly filled plane, or with a warning of a field, did no better than predicting no change, and those with a gap of over 6 eV were about 1.2 eV off. The work and the dipole are unchecked. About a fifth of the library was added after this comparison: most of its magnets, ordered alloys and semimetals, every crystal of over 24 atoms, and those with Pr, Nd or a noble gas.", "properties": {"valence offset": {"bar": "missed, with a mean error in a change of 0.92 eV, against a bar of 0.35 and 1.76 for predicting no change", "least_change_taken_as_resolved": "0.95 eV"}, "conduction offset": {"bar": "missed, with a mean error in a change of 0.70 eV, against a bar of 0.35 and 1.42 for predicting no change", "least_change_taken_as_resolved": "0.95 eV"}}}, "known_limit": "Our DFT code often warns that a k-mesh, which is shifted off Γ, lacks the crystal's symmetry. For 107 bulk crystals with that warning, the HSE06 gaps were within 0.1 eV of VASP's. Its effect on the slabs is untested.", "warnings": ["Nothing tests how far the two crystals would react in time, or whether this interface could be grown. Other faces, endings or oxygen contents can give very different values."], "caution": "Some of these results are doubtful; see the notes after them.", "substrate": {"formula": "BaO2", "space_group": "I4/mmm", "lattice_lengths_A": [3.79, 3.79, 6.813], "face": "(001)", "cells_in_the_ending": 1, "outer_planes_before_relaxing": "O, Ba at 0.7 Å, O at 1.5 Å", "on_the_relaxed_bare_face": "each element's outermost atom lies at a depth of 0.0 Å for O and 0.8 Å for Ba", "hse06_gap_eV": 3.86, "r2scan_rvv10_gap_without_spin_orbit_coupling_eV": 2.68, "spin_orbit_coupling_included": true, "bare_ionisation_energy_eV": 5.54, "bare_electron_affinity_eV": 1.68}, "film": {"formula": "CaPdF6", "space_group": "R-3", "lattice_lengths_A": [5.058, 5.058, 14.7], "face": "(11-20)", "cells_in_the_ending": 1, "outer_planes_before_relaxing": "F, F₂ at 0.8 Å, CaPd at 1.5 Å, F₃ at 2.4 Å (the cut goes through a plane of F₃, and leaves it partly filled, with F)", "on_the_relaxed_bare_face": "each element's outermost atom lies at a depth of 0.0 Å for F, 1.7 Å for Pd and 2.2 Å for Ca", "note": "The lattice lengths are the unstrained crystal's, and the bare levels the strained film's.", "hse06_gap_eV": 4.43, "r2scan_rvv10_gap_without_spin_orbit_coupling_eV": 2.65, "spin_orbit_coupling_included": true, "bare_ionisation_energy_eV": 10.76, "bare_electron_affinity_eV": 6.33}, "fit": "2 cells of CaPdF₆(11-20) on 6 of BaO₂(001), with [1-100] along [120], in 86.2 Å² and 236 atoms; the film is strained by +4.9% and −4.2% in the plane and +0.4% along its normal", "values": {"valence_offset_eV": -2.58, "conduction_offset_eV": -2.0, "work_of_separation_J_per_m2": 0.59, "shortest_distance_across_A": 2.55, "interface_dipole_eV": 2.64, "alignment": "staggered (type II), with the lower conduction edge in CaPdF₆ and the higher valence edge in BaO₂"}, "standard_errors": {}, "definitions": {"valence_offset_eV": "The film's valence edge less the substrate's.", "conduction_offset_eV": "The film's conduction edge less the substrate's.", "work_of_separation_J_per_m2": "The energy to part the interface into two relaxed slabs, with the film still strained.", "shortest_distance_across_A": "The shortest distance between an atom of the substrate and one of the film.", "interface_dipole_eV": "How far joining raises the film's levels against the substrate's, from where a common vacuum level puts them."}, "search": ["the learned potential PET-MAD, with D3's dispersion, relaxed 32 placings, and has a work of separation of 0.90 J/m² for this one", "BaO₂ ends, before relaxing and in one cell of its face, in O, Ba at 0.7 Å, O at 1.5 Å", "CaPdF₆ ends, before relaxing and in one cell of its face, in F, F₂ at 0.8 Å, CaPd at 1.5 Å, F₃ at 2.4 Å (the cut goes through a plane of F₃, and leaves it partly filled, with F)"], "other_endings": [], "bonding": "shortest distance across 2.55 Å (F–Ba, the film's atom first); contacts within 1.17 times their covalent radii and 0.7 Å of both atoms' shortest: F–Ba 5.8 per nm² at 2.55–2.90 Å", "structure": {"cell_A": [[3.79, 7.581, 0.0], [-7.581, 7.581, 0.0], [0.0, 0.0, 56.0]], "symbols": "O Ba O O Ba O O Ba O O Ba O O Ba O O Ba O O Ba O O Ba O O Ba O O Ba O O Ba O O Ba O O Ba O O Ba O O Ba O O Ba O O Ba O O Ba O O Ba O O Ba O O Ba O O Ba O O Ba O O Ba O O Ba O O Ba O O Ba O O Ba O O Ba O O Ba O O Ba O O Ba O O Ba O O Ba O O Ba O O Ba O F F F Ca Pd F F F F F F Ca Pd F F F F F F Ca Pd F F F F F F Ca Pd F F F F F F Ca Pd F F F F F F Ca Pd F F F F F F Ca Pd F F F F F F Ca Pd F F F F F F Ca Pd F F F F F F Ca Pd F F F F F F Ca Pd F F F F F F Ca Pd F F F F F F Ca Pd F F F F F F Ca Pd F F F F F F Ca Pd F F F F F F Ca Pd F F F", "substrate_atoms": 108, "positions_from_the_learned_potential_A": [[-0.0, 7.57, 7.39], [-1.9, 5.67, 8.15], [-0.01, 11.36, 8.89], [-1.9, 5.69, 10.79], [-0.0, 11.36, 11.53], [-1.9, 5.69, 12.27], [-0.0, 7.58, 14.18], [-1.9, 5.69, 14.93], [-3.79, 3.79, 15.67], [-1.9, 5.69, 17.59], [-3.79, 3.79, 18.34], [-1.9, 5.69, 19.08], [-0.0, 7.58, 21.0], [-1.9, 5.67, 21.79], [-3.79, 3.8, 22.47], [-1.9, 5.7, 24.33], [-0.01, 11.37, 25.47], [-1.89, 5.75, 25.79], [-0.0, 11.36, 7.39], [-1.9, 9.46, 8.15], [-3.8, 7.57, 8.89], [-1.9, 9.48, 10.79], [-3.79, 7.57, 11.53], [-1.9, 9.48, 12.27], [-0.0, 11.37, 14.18], [-1.9, 9.48, 14.93], [-3.79, 7.58, 15.67], [-1.9, 9.48, 17.59], [-3.79, 7.58, 18.34], [-1.9, 9.48, 19.08], [-0.0, 11.37, 21.0], [-1.9, 9.5, 21.82], [-3.8, 7.57, 22.46], [-1.91, 9.47, 24.35], [-3.8, 7.58, 25.1], [-1.9, 9.34, 25.8], [-3.79, 7.57, 7.39], [-1.9, 13.25, 8.15], [-3.8, 11.36, 8.89], [-1.9, 13.27, 10.79], [-3.79, 11.36, 11.53], [-5.69, 5.69, 12.27], [-3.79, 7.58, 14.18], [-1.9, 13.27, 14.93], [-3.79, 11.37, 15.67], [-1.9, 13.27, 17.59], [-3.79, 11.37, 18.34], [-5.69, 5.69, 19.08], [-3.79, 7.58, 21.0], [-1.91, 13.23, 21.82], [-3.79, 11.38, 22.47], [-1.92, 13.25, 24.39], [-3.76, 11.38, 25.68], [-5.68, 5.83, 25.85], [-3.79, 11.36, 7.39], [-5.69, 9.46, 8.15], [3.78, 7.57, 8.89], [-5.69, 9.48, 10.79], [3.79, 7.57, 11.53], [-5.69, 9.48, 12.27], [-3.79, 11.37, 14.18], [-5.69, 9.48, 14.93], [-7.58, 7.58, 15.67], [-5.69, 9.48, 17.59], [0.0, 0.0, 18.34], [-5.69, 9.48, 19.08], [-3.79, 11.37, 21.0], [-5.67, 9.49, 21.81], [0.0, 0.02, 22.47], [-5.66, 9.5, 24.36], [-0.0, 0.01, 25.14], [-5.68, 9.42, 25.82], [-3.79, 15.15, 7.39], [1.89, 5.67, 8.15], [-0.01, 3.78, 8.89], [1.89, 5.69, 10.79], [-0.0, 3.78, 11.53], [1.9, 5.69, 12.27], [3.79, 7.58, 14.18], [1.9, 5.69, 14.93], [0.0, 3.79, 15.67], [1.9, 5.69, 17.59], [0.0, 3.79, 18.34], [1.9, 5.69, 19.08], [3.79, 7.58, 21.0], [1.91, 5.66, 21.81], [-0.0, 3.79, 22.47], [1.92, 5.69, 24.38], [0.01, 3.79, 25.26], [1.9, 5.77, 25.84], [-0.0, 3.78, 7.39], [1.89, 9.46, 8.15], [-0.01, 7.57, 8.89], [1.89, 9.48, 10.79], [-0.0, 7.57, 11.53], [-1.9, 1.9, 12.27], [-0.0, 3.79, 14.18], [-1.9, 1.9, 14.93], [0.0, 7.58, 15.67], [1.9, 9.48, 17.59], [0.0, 7.58, 18.34], [-1.9, 1.9, 19.08], [-0.0, 3.79, 21.0], [1.88, 9.49, 21.8], [0.0, 7.58, 22.47], [1.88, 9.49, 24.35], [0.01, 7.58, 25.15], [1.9, 9.43, 25.81], [-0.01, 0.91, 48.61], [-2.97, 10.7, 47.41], [1.43, 8.24, 47.17], [-3.22, 12.62, 46.28], [-2.5, 8.9, 46.88], [-0.76, 9.51, 46.32], [-3.85, 14.72, 46.32], [-5.32, 11.88, 46.14], [-3.16, 9.27, 45.1], [-5.03, 6.25, 45.25], [-2.07, 11.49, 44.78], [-5.19, 8.53, 44.7], [1.51, 4.7, 44.42], [-4.31, 13.01, 44.04], [-5.33, 10.69, 43.69], [-7.0, 7.83, 43.55], [-4.96, 5.19, 42.75], [-2.7, 10.13, 42.72], [1.71, 7.76, 42.71], [-3.26, 12.19, 42.01], [-2.31, 8.4, 42.01], [-0.66, 9.04, 41.31], [-3.76, 14.29, 41.2], [-5.17, 11.57, 41.03], [-3.24, 9.02, 40.46], [-4.65, 6.29, 40.28], [-2.08, 11.55, 40.17], [-5.16, 8.4, 39.47], [1.48, 4.61, 39.47], [-4.45, 12.83, 38.77], [-5.66, 10.5, 38.66], [-7.07, 7.78, 38.49], [-5.14, 5.23, 37.92], [-2.76, 10.08, 37.74], [1.71, 7.76, 37.63], [-3.26, 12.19, 36.93], [-2.31, 8.4, 36.94], [-0.66, 9.04, 36.24], [-3.76, 14.29, 36.12], [-5.17, 11.57, 35.95], [-3.24, 9.02, 35.38], [-4.65, 6.29, 35.21], [-2.08, 11.55, 35.09], [-5.16, 8.4, 34.4], [1.48, 4.61, 34.4], [-4.44, 12.83, 33.67], [-5.62, 10.5, 33.59], [-7.21, 7.67, 33.66], [-1.39, 12.68, 32.79], [-3.11, 9.62, 32.72], [1.65, 7.31, 32.32], [-3.3, 11.79, 32.08], [-2.28, 8.08, 31.95], [-0.58, 8.91, 31.62], [-3.32, 14.08, 31.16], [-4.99, 11.25, 30.74], [-3.06, 8.42, 30.2], [-4.63, 5.62, 29.33], [-2.03, 11.03, 30.37], [0.56, 7.6, 30.23], [-0.54, 11.28, 29.18], [-4.67, 11.54, 28.08], [-5.9, 9.35, 29.01], [-1.72, 11.26, 27.66], [-1.91, 8.49, 48.61], [-1.07, 3.12, 47.41], [-4.26, 8.24, 47.17], [-1.33, 5.04, 46.28], [-0.61, 1.32, 46.88], [-6.44, 9.51, 46.32], [-1.95, 7.14, 46.32], [-3.43, 4.3, 46.14], [-1.26, 1.69, 45.1], [0.66, 6.25, 45.25], [-0.17, 3.91, 44.78], [0.5, 8.53, 44.7], [-4.17, 4.7, 44.42], [-2.41, 5.43, 44.04], [0.36, 10.69, 43.69], [-1.32, 7.83, 43.55], [0.72, 5.19, 42.75], [-0.81, 2.55, 42.72], [-3.98, 7.76, 42.71], [-1.37, 4.61, 42.01], [-0.42, 0.82, 42.01], [-6.34, 9.04, 41.31], [-1.87, 6.71, 41.2], [-3.28, 3.99, 41.03], [-1.35, 1.44, 40.46], [1.03, 6.29, 40.28], [-0.19, 3.97, 40.17], [0.53, 8.4, 39.47], [-4.21, 4.61, 39.47], [-2.55, 5.25, 38.77], [0.03, 10.5, 38.66], [-1.38, 7.78, 38.49], [0.55, 5.23, 37.92], [-0.86, 2.5, 37.74], [-3.98, 7.76, 37.63], [-1.37, 4.61, 36.93], [-0.42, 0.82, 36.94], [-6.34, 9.04, 36.24], [-1.87, 6.71, 36.12], [-3.28, 3.99, 35.95], [-1.35, 1.44, 35.38], [1.03, 6.29, 35.21], [-0.19, 3.97, 35.09], [0.53, 8.4, 34.4], [-4.21, 4.61, 34.4], [-2.55, 5.25, 33.67], [0.06, 10.51, 33.58], [-1.5, 7.67, 33.63], [0.49, 5.09, 32.8], [-1.21, 2.05, 32.73], [-4.02, 7.29, 32.31], [-1.43, 4.22, 32.06], [-0.39, 0.5, 31.97], [-6.26, 8.89, 31.67], [-1.41, 6.51, 31.13], [-3.11, 3.74, 30.67], [2.64, 8.44, 30.22], [1.16, 5.62, 29.41], [-0.12, 3.46, 30.39], [-5.14, 7.58, 30.25], [1.41, 3.69, 29.24], [-2.91, 4.02, 27.94], [-0.2, 9.36, 28.93], [0.19, 3.71, 27.77]], "relaxed_positions_A": [[-0.0, 7.57, 7.39], [-1.9, 5.67, 8.15], [-0.01, 11.36, 8.89], [-1.9, 5.69, 10.79], [-0.0, 11.36, 11.53], [-1.9, 5.69, 12.27], [0.0, 7.58, 14.18], [-1.9, 5.69, 14.93], [-3.79, 3.79, 15.67], [-1.9, 5.69, 17.59], [-3.79, 3.79, 18.34], [-1.9, 5.69, 19.08], [0.0, 7.58, 21.0], [-1.9, 5.68, 21.75], [-3.79, 3.79, 22.48], [-1.89, 5.69, 24.36], [0.0, 11.37, 25.4], [-1.88, 5.74, 25.83], [-0.0, 11.36, 7.39], [-1.9, 9.46, 8.15], [-3.8, 7.57, 8.89], [-1.9, 9.48, 10.79], [-3.79, 7.57, 11.53], [-1.9, 9.48, 12.27], [0.0, 11.37, 14.18], [-1.9, 9.48, 14.93], [-3.79, 7.58, 15.67], [-1.9, 9.48, 17.59], [-3.79, 7.58, 18.34], [-1.9, 9.48, 19.08], [0.0, 11.37, 21.0], [-1.9, 9.49, 21.77], [-3.79, 7.57, 22.47], [-1.91, 9.47, 24.37], [-3.79, 7.57, 25.1], [-1.89, 9.35, 25.82], [-3.79, 7.57, 7.39], [-1.9, 13.25, 8.15], [-3.8, 11.36, 8.89], [-1.9, 13.27, 10.79], [-3.79, 11.36, 11.53], [-5.69, 5.69, 12.27], [-3.79, 7.58, 14.18], [-1.9, 13.27, 14.93], [-3.79, 11.37, 15.67], [-1.9, 13.27, 17.59], [-3.79, 11.37, 18.34], [-5.69, 5.69, 19.08], [-3.79, 7.58, 21.0], [-1.9, 13.25, 21.78], [-3.79, 11.37, 22.47], [-1.93, 13.26, 24.42], [-3.76, 11.38, 25.6], [-5.68, 5.81, 25.87], [-3.79, 11.36, 7.39], [-5.69, 9.46, 8.15], [3.78, 7.57, 8.89], [-5.69, 9.48, 10.79], [3.79, 7.57, 11.53], [-5.69, 9.48, 12.27], [-3.79, 11.37, 14.18], [-5.69, 9.48, 14.93], [-7.58, 7.58, 15.67], [-5.69, 9.48, 17.59], [0.0, 0.0, 18.34], [-5.69, 9.48, 19.08], [-3.79, 11.37, 21.0], [-5.67, 9.49, 21.76], [0.01, 0.02, 22.47], [-5.64, 9.5, 24.39], [-0.0, 0.02, 25.13], [-5.67, 9.42, 25.85], [-3.79, 15.15, 7.39], [1.89, 5.67, 8.15], [-0.01, 3.78, 8.89], [1.89, 5.69, 10.79], [-0.0, 3.78, 11.53], [1.9, 5.69, 12.27], [3.79, 7.58, 14.18], [1.9, 5.69, 14.93], [0.0, 3.79, 15.67], [1.9, 5.69, 17.59], [0.0, 3.79, 18.34], [1.9, 5.69, 19.08], [3.79, 7.58, 21.0], [1.91, 5.67, 21.77], [0.0, 3.79, 22.47], [1.94, 5.68, 24.39], [0.02, 3.79, 25.21], [1.9, 5.75, 25.85], [-0.0, 3.78, 7.39], [1.89, 9.46, 8.15], [-0.01, 7.57, 8.89], [1.89, 9.48, 10.79], [-0.0, 7.57, 11.53], [-1.9, 1.9, 12.27], [0.0, 3.79, 14.18], [-1.9, 1.9, 14.93], [0.0, 7.58, 15.67], [1.9, 9.48, 17.59], [0.0, 7.58, 18.34], [-1.9, 1.9, 19.08], [0.0, 3.79, 21.0], [1.89, 9.49, 21.75], [0.0, 7.57, 22.47], [1.88, 9.48, 24.37], [0.02, 7.58, 25.11], [1.89, 9.43, 25.84], [-0.01, 0.91, 48.57], [-2.96, 10.71, 47.37], [1.44, 8.25, 47.14], [-3.22, 12.63, 46.24], [-2.5, 8.91, 46.84], [-0.75, 9.52, 46.28], [-3.84, 14.73, 46.28], [-5.32, 11.89, 46.1], [-3.15, 9.28, 45.06], [-5.03, 6.26, 45.21], [-2.06, 11.5, 44.74], [-5.18, 8.54, 44.66], [1.52, 4.71, 44.38], [-4.3, 13.02, 44.0], [-5.32, 10.69, 43.65], [-7.0, 7.83, 43.52], [-4.96, 5.2, 42.72], [-2.7, 10.13, 42.68], [1.71, 7.76, 42.68], [-3.26, 12.2, 41.98], [-2.31, 8.4, 41.98], [-0.65, 9.05, 41.28], [-3.76, 14.3, 41.17], [-5.17, 11.57, 40.99], [-3.24, 9.02, 40.42], [-4.65, 6.3, 40.25], [-2.08, 11.55, 40.14], [-5.15, 8.4, 39.44], [1.48, 4.61, 39.44], [-4.44, 12.84, 38.74], [-5.65, 10.51, 38.63], [-7.06, 7.78, 38.45], [-5.13, 5.23, 37.88], [-2.75, 10.09, 37.71], [1.71, 7.76, 37.6], [-3.26, 12.2, 36.9], [-2.31, 8.4, 36.9], [-0.65, 9.05, 36.2], [-3.76, 14.3, 36.09], [-5.17, 11.57, 35.91], [-3.24, 9.02, 35.34], [-4.65, 6.3, 35.17], [-2.08, 11.55, 35.06], [-5.15, 8.4, 34.36], [1.48, 4.61, 34.36], [-4.45, 12.82, 33.64], [-5.67, 10.51, 33.58], [-7.2, 7.69, 33.68], [-1.38, 12.68, 32.78], [-3.21, 9.7, 32.76], [1.59, 7.34, 32.37], [-3.29, 11.8, 31.98], [-2.29, 8.09, 31.97], [-0.57, 8.93, 31.62], [-3.23, 14.01, 31.14], [-5.01, 11.3, 30.72], [-3.07, 8.4, 30.22], [-4.65, 5.61, 29.29], [-2.02, 11.0, 30.33], [0.54, 7.58, 30.27], [-0.53, 11.28, 29.14], [-4.69, 11.56, 28.05], [-5.87, 9.36, 28.99], [-1.69, 11.21, 27.62], [-1.9, 8.5, 48.57], [-1.07, 3.12, 47.37], [-4.25, 8.25, 47.14], [-1.32, 5.05, 46.24], [-0.6, 1.33, 46.84], [-6.44, 9.52, 46.28], [-1.95, 7.15, 46.28], [-3.42, 4.31, 46.1], [-1.26, 1.7, 45.06], [0.66, 6.26, 45.21], [-0.17, 3.92, 44.74], [0.5, 8.54, 44.66], [-4.17, 4.71, 44.38], [-2.41, 5.44, 44.0], [0.36, 10.69, 43.65], [-1.31, 7.83, 43.52], [0.73, 5.2, 42.72], [-0.8, 2.55, 42.68], [-3.97, 7.76, 42.68], [-1.36, 4.61, 41.98], [-0.41, 0.82, 41.98], [-6.34, 9.05, 41.28], [-1.86, 6.72, 41.17], [-3.27, 3.99, 40.99], [-1.34, 1.44, 40.42], [1.04, 6.3, 40.25], [-0.18, 3.97, 40.14], [0.53, 8.4, 39.44], [-4.2, 4.61, 39.44], [-2.55, 5.26, 38.74], [0.03, 10.51, 38.63], [-1.38, 7.78, 38.45], [0.55, 5.23, 37.88], [-0.86, 2.51, 37.71], [-3.97, 7.76, 37.6], [-1.36, 4.61, 36.9], [-0.41, 0.82, 36.9], [-6.34, 9.05, 36.2], [-1.86, 6.72, 36.09], [-3.27, 3.99, 35.91], [-1.34, 1.44, 35.34], [1.04, 6.3, 35.17], [-0.18, 3.97, 35.06], [0.53, 8.4, 34.36], [-4.2, 4.61, 34.36], [-2.55, 5.24, 33.64], [0.01, 10.51, 33.57], [-1.5, 7.7, 33.66], [0.51, 5.09, 32.78], [-1.31, 2.14, 32.76], [-4.08, 7.32, 32.37], [-1.42, 4.23, 31.96], [-0.4, 0.51, 31.99], [-6.24, 8.9, 31.66], [-1.32, 6.44, 31.12], [-3.14, 3.79, 30.66], [2.63, 8.41, 30.23], [1.12, 5.59, 29.37], [-0.09, 3.41, 30.37], [-5.16, 7.56, 30.29], [1.4, 3.68, 29.2], [-2.9, 4.03, 27.93], [-0.18, 9.37, 28.94], [0.2, 3.64, 27.75]], "largest_force_eV_per_A": 0.059}, "notes_on_the_results": {"warnings": ["The slab of CaPdF₆ carries a field, by which its levels are put 0.23 eV lower at the interface than in its middle. The values are less sure for that.", "In the slab of CaPdF₆, the elements' potentials have shifted from the bulk's by amounts that differ by 0.27 eV, and their mean places its edges.", "Alone, the slab of CaPdF₆ has states deep in its gap, as a face that isn't fully reconstructed does. Its bare levels, the dipole and the work may therefore be far from a real surface's, and so may the line-up where the crystals hardly bond.", "The joined cell has next to no gap in r²SCAN, so the offsets depend on how the states there are filled.", "The joined cell has rearranged, moving an atom of F in CaPdF₆ by 1.6 Å, and another search could end elsewhere.", "In the joined cell, through much of the slab of CaPdF₆, some distances between neighbours have changed by about 0.4 Å beyond any strain, so it may no longer have the structure that is named."]}, "run_times": ["structure search with the learned potential PET-MAD and D3 (236 atoms): 641 s on 16 vCPUs (Intel Xeon).", "r²SCAN+rVV10 potentials and edges of a bulk crystal in our DFT code, 2 runs (3 to 8 atoms): 4 to 11 s each on 16 vCPUs (Intel Xeon).", "HSE06 band edges of a bulk crystal in our DFT code, 2 runs (3 to 8 atoms): 8 to 24 s each on 16 vCPUs (AMD EPYC).", "r²SCAN+rVV10 relaxation of a slab in our DFT code, 3 runs (108 to 236 atoms): 72 to 1,314 s each on 16 vCPUs (Intel Xeon).", "r²SCAN+rVV10 single point of a slab in our DFT code, 3 runs (108 to 236 atoms): 37 to 1,327 s each on 16 vCPUs (AMD EPYC, Intel Xeon)."]}